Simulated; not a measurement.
{"reaction": "Rh(C2H4)2(acac) + O → Rh(CH3C(O)CHC(CH2)O)(C2H4)2 + OH", "what": "Abstraction in the gas: O takes H from C.", "abbreviations": {"acac": "acetylacetonate, C5H7O2"}, "about": "One reaction of two uncharged molecules in the gas. The first is a precursor for atomic layer or chemical vapour deposition, a fragment of one or the product of its earlier exchanges, and the other a co-reactant, etchant, by-product or radical that it may meet. Such reactions run where doses overlap, and are only analogues of those on a surface. The reaction was listed by rule, so the same pair may react faster in another way, and its molecules may never have been made. Each is taken as a monomer, though some, such as BH3 and many of Al's, dimerise. Formulas show which atoms are joined, and no multiple bonds.", "method": {"program": "PySCF 2.15.1, in Gaussian basis sets with density fitting. Elements beyond Kr have scalar-relativistic core potentials, and lighter ones no relativity.", "search": "The learned potential OrbMol-v2 searched each molecule's shapes, conformers and spins. It sought the path from random guesses with the bonds half made, and by drawing the free molecules together, and followed each saddle down on both sides. Isomers of one complex are taken to interconvert freely.", "structures": "The lowest few forms of each molecule and the lowest path's saddles were relaxed in ωB97X-D3(BJ), in def2-TZVP with def2-SVP on C and H. So were that path's intermediates, and the reactants' complex and the deepest one where the potential binds them by over 34 kJ/mol, in one whole spin. That functional also gave the harmonic vibrations (by finite differences), the dipoles, the Mayer bond orders and the Hirshfeld charges, whose free atoms are spherical, spin-restricted Hartree–Fock ones.", "energies": "Single points on those structures in def2-TZVPD, with no counterpoise correction. ωB97M-V is the main method, and each molecule has the spin that is lowest in it. Open shells are unrestricted, and so is a singlet saddle, pair's complex or molecule with a partly filled d shell, where ωB97X-D3(BJ) finds that lower. Those states were tested for stability only in that functional, from which the others start. The d⁰ molecules of Cr, Ru and Os were tested too, unless a doubt says otherwise, but are taken as open shells only where all four functionals prefer that by 8 kJ/mol or more, since exact exchange favours it. Other singlet molecules are restricted and untested. r²SCAN has no exact exchange, and usually puts barriers too low. Spin–orbit coupling is left out, but for the levels of free O, OH and halogen atoms, which are from separate first-order PBE0 runs in our DFT code.", "thermal_terms": "Ideal gases at 1 bar, of rigid rotors with unscaled harmonic vibrations, each in one conformer. The entropy of modes under about 100 cm⁻¹ is damped by Grimme's formula. All the methods share these terms.", "rates": "Transition-state theory from the free reactants over each saddle, with Eckart's tunnelling. That is in series with their meeting, as hard spheres 5 Å across, and with the products' parting, by detailed balance with such a meeting (or for a single product, with its falling apart at kT/h). They're forward rates, in the limit of high pressure, with any complex in a steady state. An error of 10 kJ/mol changes one eightfold at 300 °C. The shared entropies' error can be tenfold too, and isn't in the spread."}, "known_errors": ["Against measurements on small molecules, ωB97M-V missed three of our five marks. Its reaction enthalpies are off by 7 kJ/mol on average (8%) in 27 cases with no transition metal, which passed, and by 20 (24%) in 14 with one, which missed. Its 16 rates of abstraction are off threefold on average, which passed. Its 12 other rates are off twentyfold, and their changes between like cases by 106%, which missed. The worst are its only two of transition metals: Ti(NMe2)4 with NH3 is ten million times too slow, for no known reason, and Fe(CO)4 with H2, which changes spin, 20,000 times too fast. Its 20 activation energies are off by 7 kJ/mol (42%), which missed. In that order CCSD(T), which lacks that Ti case, is off by 6%, 16%, elevenfold, eightfold and 21%. Four more cases have no calculated rate. Nearly all the rates are of silanes and germanes, and none is of Mo, W, Ru, Rh or Ir, nor of an exchange between centres, a silylation, an addition to an oxo or a transfer of O.", "In 47 random cases with a rate, most of them small, a separate search from other random starts gave one over ten times higher in 1 (2%), by 300,000 times, and over ten times lower in 2.", "DFT refines only the potential's lowest saddle for a stage, unless that fails. "], "molecules": {"Rh(C2H4)2(acac)": {"spin": "singlet", "reacting_bonds": ["C–H 1.10 Å, order 0.96"], "charges_e": ["Rh +0.36", "C -0.12"], "dipole_D": 1.29, "symmetry_number": 2}, "O": {"spin": "triplet", "dipole_D": 0.0, "symmetry_number": 1}, "Rh(CH3C(O)CHC(CH2)O)(C2H4)2": {"spin": "doublet", "charges_e": ["Rh +0.36"], "dipole_D": 1.66, "symmetry_number": 1}, "OH": {"spin": "doublet", "reacting_bonds": ["O–H 0.98 Å, order 0.99"], "charges_e": ["O -0.17"], "dipole_D": 1.75, "symmetry_number": 1}}, "reaction_enthalpy_at_298_K_kJ_mol": {"ωB97M-V": -34.0, "PW6B95-D3(BJ)": -38.4, "PBE0-D3(BJ)": -43.2, "r²SCAN-D4": -63.4, "range": "29.4 kJ/mol, 66% of their mean size", "signs": "agree"}, "of_which_zero_point_kJ_mol": -12.7, "reaction_entropy_at_298_K_J_mol_K": 24.9, "ωB97M-V_reaction_free_energy_at_1_bar_kJ_mol": {"100 °C": -43.5, "200 °C": -46.6, "300 °C": -49.8, "400 °C": -53.2}, "paths": [{"whole_spin": "triplet", "tries": 224, "path": "The lowest found. A lower one may exist.", "stages": [{"saddle_between": "the reactants' complex and the products' complex, by descents in DFT", "imaginary_mode_cm-1": "1578i", "enthalpy_over_the_free_reactants_at_298_K_kJ_mol": {"ωB97M-V": 17.6, "PW6B95-D3(BJ)": 4.9, "PBE0-D3(BJ)": -3.5, "r²SCAN-D4": -27.5, "range": "45.1 kJ/mol, 337% of their mean size", "signs": "differ"}, "of_which_zero_point_kJ_mol": -15.8, "entropy_at_298_K_J_mol_K": -111.3, "parting": ["C–H 1.27 Å, order 0.59"], "forming": ["O–H 1.25 Å, order 0.46"], "charge_on_the_first_reactants_atoms_e": 0.13, "spin_on_them": 0.52, "structure_Å": "Rh 0.00 0.00 0.00; C 0.67 -1.57 -1.24; H 1.77 -1.49 -1.25; H 0.19 -1.57 -2.22; C 0.02 -2.10 -0.12; H -0.98 -2.53 -0.22; H 0.60 -2.45 0.74; C -1.42 0.54 -1.46; H -1.31 -0.04 -2.39; H -1.34 1.62 -1.57; C -2.08 0.00 -0.35; H -2.50 -1.01 -0.40; H -2.51 0.66 0.40; C 0.09 3.87 1.97; H -0.89 3.79 2.47; H 0.80 4.36 2.64; H -0.06 4.49 1.07; C 0.53 2.49 1.54; O -0.27 1.89 0.76; C 1.75 1.98 2.03; H 2.33 2.62 2.70; C 2.30 0.72 1.73; C 3.59 0.35 2.37; H 4.20 1.18 2.76; H 4.16 -0.41 1.82; H 3.26 -0.28 3.42; O 1.79 -0.17 0.98; O 2.98 -0.89 4.48"}], "lowest_complexes_found": [{"what": "the products' complex", "enthalpy_over_the_free_reactants_at_298_K_kJ_mol": {"ωB97M-V": -145.0, "PW6B95-D3(BJ)": -147.1, "PBE0-D3(BJ)": -149.9, "r²SCAN-D4": -197.4, "range": "52.4 kJ/mol, 33% of their mean size", "signs": "agree"}, "entropy_at_298_K_J_mol_K": -116.2, "parting": ["C–H 3.81 Å, order 0.00"], "forming": ["O–H 0.97 Å, order 0.96"], "other_bonds_between_the_two": ["Rh–O 2.10 Å, order 0.85"], "charge_on_the_first_reactants_atoms_e": 0.44, "spin_on_them": 1.75}, {"what": "the reactants' complex", "enthalpy_over_the_free_reactants_at_298_K_kJ_mol": {"ωB97M-V": -101.7, "PW6B95-D3(BJ)": -103.2, "PBE0-D3(BJ)": -105.1, "r²SCAN-D4": -145.7, "range": "44.0 kJ/mol, 39% of their mean size", "signs": "agree"}, "entropy_at_298_K_J_mol_K": -113.3, "parting": ["C–H 1.10 Å, order 0.95"], "forming": ["O–H 4.31 Å, order 0.00"], "other_bonds_between_the_two": ["Rh–O 2.05 Å, order 0.84"], "charge_on_the_first_reactants_atoms_e": 0.32, "spin_on_them": 0.77}]}], "rates": {"°C": [100, 200, 300, 400], "log10_rate_constant_cm3_per_molecule_and_s": {"ωB97M-V": [-14.1, -13.7, -13.3, -13.0], "PW6B95-D3(BJ)": [-12.5, -12.4, -12.2, -12.1], "PBE0-D3(BJ)": [-11.8, -11.7, -11.7, -11.6], "r²SCAN-D4": [-9.3, -9.4, -9.7, -9.9], "range": [4.8, 4.3, 3.6, 3.1]}, "ωB97M-V_log10_chance_per_collision": [-4.8, -4.5, -4.2, -3.9], "ωB97M-V_limited_at_300_°C_by": "a saddle", "ωB97M-V_tunnelling_factor_at_the_highest_saddle": [4.5, 2.6, 1.9, 1.6]}, "run_times": ["search over shapes, conformers and spins, with the learned potential OrbMol-v2, 2 runs (26 to 27 atoms): 146 to 177 s each on 16 vCPUs (AMD EPYC).", "ωB97X-D3(BJ) relaxations and vibrations, and single points in four functionals, in PySCF, 2 runs (26 to 27 atoms): 2,553 to 2,766 s each on 16 vCPUs (AMD EPYC, Intel Xeon).", "ωB97X-D3(BJ) relaxations and vibrations, and single points in four functionals, in PySCF, 2 runs (1 to 2 atoms): 5 to 7 s each on 4 vCPUs (AMD EPYC).", "search over shapes, conformers and spins, with the learned potential OrbMol-v2 (2 atoms): 9 s on 4 vCPUs (Intel Xeon).", "search for a reaction's path, with the learned potential OrbMol-v2, 2 runs (28 atoms): 1,133 to 1,592 s each on 16 vCPUs (AMD EPYC).", "ωB97X-D3(BJ) saddle search and vibrations, and single points in four functionals, in PySCF (28 atoms): 11,916 s on 16 vCPUs (Intel Xeon).", "ωB97X-D3(BJ) relaxation of a complex, its vibrations, and single points in four functionals, in PySCF, 2 runs (28 atoms): 6,046 to 9,026 s each on 16 vCPUs (AMD EPYC, Intel Xeon)."]}